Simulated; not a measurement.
{"subject": "Diffusion of C along the Σ11 (113)[1-10] symmetric tilt boundary of Rh (fcc)", "series": ["Solutes and the host's own atoms diffusing along the Σ11 (113)[1-10] symmetric tilt boundary of Rh (fcc), in which the moving element changes", "Diffusion of C along grain boundaries of Rh (fcc), in which the boundary changes", "Diffusion of C along the Σ11 (113)[1-10] symmetric tilt boundary of metals, in which the host changes"], "method": "Plane-wave PAW r²SCAN, at a cutoff of 450 eV, with no spin–orbit coupling, zero-point energy, tunnelling or entropy. The periodic cell has 168 sites and one defect, 8.9 Å from its images. Its size is fixed, as are the atoms at its second boundary, 13.9 Å away. The perfect crystal's cell has 108 sites, and meshes that are about as dense. A learned potential proposed the defect's forms and the hops between them, some of several atoms at once, within about 4.5 Å of the boundary. An optimiser of ours then relaxed on r²SCAN's forces the forms that might be lowest, and the forms and saddles of the lowest routes, aiming at 0.03 eV/Å, on 5 k-points and with a Gaussian smearing of 0.25 eV. Those runs had no spin. Hops in which atoms pass from site to site in a ring round the cell were left out. Each relaxed hop was traced from end to end, in steps that move no atom by more than about 1 Å, so a short one may have no points but its ends and its top. No frequencies were calculated. Each energy is a single point on 24 k-points, with a search for lower electronic states, extrapolated from a smearing of 0.15 eV. There the program solves a few k-points and interpolates to the rest, and the search's trials take a coarser mesh. The other methods are such single points on r²SCAN's deciding structures, on 24 k-points, scaled to their own volume of Rh: PBEsol (390 eV, lengths × 0.9943) and RPBE (390 eV, lengths × 1.0142). Lengths, charges and moments are r²SCAN's. A route is a chain of hops that carries C on without end, at least partly along the named direction, and its migration barrier is its highest point over that defect's lowest form. Each activation energy counts from the lowest state in its own cell, so where the boundary binds the mover it can have a higher one than the crystal and still carry more. An activation energy adds the cost of forming that defect from the lowest state of C in the same cell, with the host's atoms taken from or given to the perfect crystal. C was made to travel only as an interstitial.", "known_errors": "In random cases without a gap, a second search, twice as hard and on another potential, changed the easiest direction's value by 0.03 eV on average (2% of the mean value), and by over 0.1 eV in 4 of 32, and the other direction's by 0.02 eV on average (1% of the mean value), and by over 0.1 eV in 3 of 32. In tests, mostly of metals' grain boundaries, a new search in a cell of about twice the area changed the easiest direction's value by 0.15 eV on average (8% of the mean value), and by over 0.1 eV in 7 of 12, and the other direction's by 0.13 eV on average (6% of the mean value), and by over 0.1 eV in 3 of 11. One ordered boundary or interface at 0 K isn't a real one, which is more disordered and has many routes.", "lab_check": "This sort missed its lab check, of activation energies in metals. Differences between guests in one metal were off by 0.41 eV, or 148% of their measured size. Differences between metals' self-diffusion were off by 0.50 eV, or 54% of their measured size. Most guests' measurements are of the triple product, which includes segregation, and were compared with the route's top over the guest in the perfect crystal. The median of three of our higher-energy boundaries stood for a polycrystal. Each was taken in its easiest direction, though a real polycrystal needs the harder ones too.", "clean_boundary": {"method": "r²SCAN", "crystal": "fcc", "sigma": 11, "disorientation_deg": 50.48, "energy_J_m2": 0.515, "excess_volume_A": 0.12, "work_of_separation_J_m2": 4.86, "roomiest_hole_radius_A": 2.05, "roomiest_hole_radius_in_the_bulk_A": 1.9, "repeat_in_coincidence_cells": 1, "found_by": "A search of 3,020 trials on interatomic potentials, ranked by the learned PET-MAD, varied the grains' slide, the boundary's number of atoms and its repeat, at the crystal's composition. r²SCAN relaxed the lowest candidates, and this is the lowest of those that ended soundly, or the simplest that ties with it."}, "in_the_perfect_crystal": [{"defect": "C on a site", "searched": {"PET-MAD": {"starts": 5, "forms": 1}, "r²SCAN": {"forms": 1}}, "forms": [{"form": "A", "C": {"neighbours_A": {"Rh": [1.96, 1.96, 1.96, 1.96, 2.0]}, "next_atom_beyond_those_A": 3.29, "Voronoi_volume_A3": 10.8, "from_the_nearest_Rh_site_A": 1.86, "Bader_charge_e": -0.52}, "over_the_lowest_form_eV": {"r²SCAN": 0.0}}], "lowest_form_over_the_lowest_state_of_C_here_eV": {"r²SCAN": 1.31, "PBEsol": 1.56, "RPBE": 1.27}}, {"defect": "C as an interstitial", "searched": {"PET-MAD": {"starts": 23, "forms": 2, "paths": 8}, "r²SCAN": {"forms": 2, "paths": 1}}, "forms": [{"form": "A", "C": {"neighbours_A": {"Rh": [2.0, 2.0, 2.0, 2.0, 2.0, 2.0]}, "next_atom_beyond_those_A": 3.34, "Voronoi_volume_A3": 8.0, "Bader_charge_e": -0.59}, "over_the_lowest_form_eV": {"r²SCAN": 0.0}}, {"form": "B", "C": {"neighbours_A": {"Rh": [1.86, 1.86, 1.86, 1.86]}, "next_atom_beyond_those_A": 3.18, "Voronoi_volume_A3": 9.7, "Bader_charge_e": -0.39}, "over_the_lowest_form_eV": {"r²SCAN": 1.24}}], "lowest_form_over_the_lowest_state_of_C_here_eV": {"r²SCAN": 0.0, "PBEsol": 0.0, "RPBE": 0.0}, "main_hops": [{"hop": 1, "between_forms": ["A", "B"], "atoms_that_move_A": [["C", 1.64]], "C_at_the_top": {"neighbours_A": {"Rh": [1.82, 1.82, 1.82]}, "next_atom_beyond_those_A": 2.25, "Voronoi_volume_A3": 9.2, "Bader_charge_e": -0.42}, "top_over_its_two_ends_eV": {"r²SCAN": [1.61, 0.37]}, "top_over_the_lowest_form_eV": {"r²SCAN": 1.61}}], "lowest_route_in_any_direction": {"hops_in_a_repeat": 2, "repeat_A": 2.69, "highest_hop": 1, "migration_barrier_eV": {"r²SCAN": 1.61, "PBEsol": 1.82, "RPBE": 1.54}}}], "at_the_boundary": [{"defect": "C on a site", "searched": {"PET-MAD": {"starts": 20, "forms": 6}, "r²SCAN": {"forms": 3}}, "forms": [{"form": "A", "C": {"height_A": 0.01, "neighbours_A": {"Rh": [1.97, 2.04, 2.04, 2.08, 2.09]}, "next_atom_beyond_those_A": 2.63, "Voronoi_volume_A3": 11.0, "from_the_nearest_Rh_site_A": 2.04, "Bader_charge_e": -0.54}, "over_the_lowest_form_eV": {"r²SCAN": 0.0}}, {"form": "B", "C": {"height_A": 4.05, "neighbours_A": {"Rh": [1.96, 1.96, 1.97, 1.97, 1.99]}, "next_atom_beyond_those_A": 3.24, "Voronoi_volume_A3": 10.8, "from_the_nearest_Rh_site_A": 1.86, "Bader_charge_e": -0.52}, "over_the_lowest_form_eV": {"r²SCAN": 0.01}}], "lowest_form_over_the_lowest_state_of_C_here_eV": {"r²SCAN": 1.49, "PBEsol": 1.78, "RPBE": 1.4}}, {"defect": "C as an interstitial", "searched": {"PET-MAD": {"starts": 62, "forms": 13, "paths": 129}, "r²SCAN": {"forms": 4, "paths": 5, "further_tops_looked_at": 3}}, "forms": [{"form": "A", "C": {"height_A": 0.0, "neighbours_A": {"Rh": [2.06, 2.06, 2.08, 2.08, 2.08, 2.08]}, "next_atom_beyond_those_A": 2.67, "Voronoi_volume_A3": 8.6, "Bader_charge_e": -0.6}, "over_the_lowest_form_eV": {"r²SCAN": 0.0}}, {"form": "B", "C": {"height_A": 0.65, "neighbours_A": {"Rh": [1.98, 1.99, 1.99, 1.99, 1.99]}, "next_atom_beyond_those_A": 2.67, "Voronoi_volume_A3": 8.8, "Bader_charge_e": -0.55}, "over_the_lowest_form_eV": {"r²SCAN": 0.09}}, {"form": "C", "C": {"height_A": 0.0, "neighbours_A": {"Rh": [1.95, 1.96, 1.96, 1.96, 1.96]}, "next_atom_beyond_those_A": 3.03, "Voronoi_volume_A3": 9.0, "Bader_charge_e": -0.52}, "over_the_lowest_form_eV": {"r²SCAN": 0.52}}, {"form": "D", "C": {"height_A": 0.01, "neighbours_A": {"Rh": [1.86, 1.87, 1.87, 1.88]}, "next_atom_beyond_those_A": 2.7, "Voronoi_volume_A3": 9.3, "Bader_charge_e": -0.44}, "over_the_lowest_form_eV": {"r²SCAN": 0.7}}], "lowest_form_over_the_lowest_state_of_C_here_eV": {"r²SCAN": 0.0, "PBEsol": 0.0, "RPBE": 0.0}, "main_hops": [{"hop": 1, "between_forms": ["B", "A"], "atoms_that_move_A": [["C", 0.72]], "C_at_the_top": {"height_A": 0.65, "neighbours_A": {"Rh": [1.98, 1.99, 1.99, 1.99, 1.99]}, "next_atom_beyond_those_A": 2.67, "Voronoi_volume_A3": 8.8, "Bader_charge_e": -0.55}, "top": "Its higher end, as no barrier was found between the two.", "top_over_its_two_ends_eV": {"r²SCAN": [0.0, 0.09]}, "top_over_the_lowest_form_eV": {"r²SCAN": 0.09}}, {"hop": 2, "between_forms": ["A", "C"], "atoms_that_move_A": [["C", 1.13]], "C_at_the_top": {"height_A": 0.0, "neighbours_A": {"Rh": [1.95, 1.95, 1.95, 1.95, 2.23]}, "next_atom_beyond_those_A": 2.65, "Voronoi_volume_A3": 8.9, "Bader_charge_e": -0.56}, "top_over_its_two_ends_eV": {"r²SCAN": [0.63, 0.11]}, "top_over_the_lowest_form_eV": {"r²SCAN": 0.63}}, {"hop": 3, "between_forms": ["C", "D"], "atoms_that_move_A": [["C", 1.61]], "C_at_the_top": {"height_A": 0.0, "neighbours_A": {"Rh": [1.81, 1.85, 1.85]}, "next_atom_beyond_those_A": 2.34, "Voronoi_volume_A3": 9.5, "Bader_charge_e": -0.46}, "top_over_its_two_ends_eV": {"r²SCAN": [0.66, 0.48]}, "top_over_the_lowest_form_eV": {"r²SCAN": 1.18}}, {"hop": 4, "between_forms": ["B", "D"], "atoms_that_move_A": [["C", 2.22]], "C_at_the_top": {"height_A": 0.79, "neighbours_A": {"Rh": [1.83, 1.83, 1.83]}, "next_atom_beyond_those_A": 2.29, "Voronoi_volume_A3": 9.8, "Bader_charge_e": -0.41}, "top_over_its_two_ends_eV": {"r²SCAN": [1.21, 0.61]}, "top_over_the_lowest_form_eV": {"r²SCAN": 1.31}}], "lowest_route_along_[1-10]": {"hops_in_a_repeat": 2, "repeat_A": {"[1-10]": 2.69, "[33-2]": 0.0}, "highest_hop": 3, "migration_barrier_eV": {"r²SCAN": 1.18, "PBEsol": 1.47, "RPBE": 1.11}}, "lowest_route_along_[33-2]": {"hops_in_a_repeat": 4, "repeat_A": {"[1-10]": 1.34, "[33-2]": 4.46}, "highest_hop": 4, "migration_barrier_eV": {"r²SCAN": 1.31, "PBEsol": 1.6, "RPBE": 1.23}}}], "result": {"in the perfect crystal": {"carried_in_r²SCAN_by": "C as an interstitial", "activation_energy_eV": {"r²SCAN": 1.61, "PBEsol": 1.82, "RPBE": 1.54}}, "along [1-10]": {"carried_in_r²SCAN_by": "C as an interstitial", "activation_energy_eV": {"r²SCAN": 1.18, "PBEsol": 1.47, "RPBE": 1.11}}, "along [33-2]": {"carried_in_r²SCAN_by": "C as an interstitial", "activation_energy_eV": {"r²SCAN": 1.31, "PBEsol": 1.6, "RPBE": 1.23}}, "segregation_energy_eV_negative_if_bound": {"r²SCAN": -0.3, "PBEsol": -0.41, "RPBE": -0.22}, "easiest_top_over_the_lowest_state_in_the_perfect_crystal_eV": {"r²SCAN": 0.88, "PBEsol": 1.06, "RPBE": 0.88}, "easiest_direction_less_the_perfect_crystal_eV": {"r²SCAN": -0.44, "PBEsol": -0.35, "RPBE": -0.43}, "agreement": "The methods agree on the sign. In r²SCAN, PBEsol and RPBE the activation energy is lower along the boundary. They span 0.09 eV, or 20% of the largest.", "with_the_segregation_energy_counted": {"about": "That difference plus the segregation energy is the change in the activation energy of the flux of C, while it's dilute and in equilibrium with the perfect crystal. A strongly bound one soon fills its sites, and then gains less.", "easiest_direction_less_the_perfect_crystal_eV": {"r²SCAN": -0.74, "PBEsol": -0.76, "RPBE": -0.66}, "agreement": "The methods agree on the sign. In r²SCAN, PBEsol and RPBE that flux has a lower activation energy along the boundary. They span 0.10 eV, or 13% of the largest."}, "log10_rates": {"about": "The common logarithm of (kT/h) exp(−E/kT), per second, with that activation energy as E. The prefactor is assumed, and entropies and correlation are left out, so it may be off by a few powers of ten.", "at_100_C": {"easiest direction": {"r²SCAN": -3.0, "PBEsol": -7.0, "RPBE": -2.1, "spread": 4.9}, "perfect crystal": {"r²SCAN": -8.9, "PBEsol": -11.7, "RPBE": -7.9, "spread": 3.8}}, "at_400_C": {"easiest direction": {"r²SCAN": 4.3, "PBEsol": 2.1, "RPBE": 4.8, "spread": 2.7}, "perfect crystal": {"r²SCAN": 1.1, "PBEsol": -0.5, "RPBE": 1.6, "spread": 2.1}}}}, "structures": {"of": "C as an interstitial, at the boundary, relaxed in r²SCAN", "cell_A": [[9.4061, 4.4566, 0.0], [0.0, 8.9132, 0.0], [0.0, 0.0, 27.7499]], "boundary_at_z_A": 13.87, "symbols": "Rh Rh Rh Rh Rh Rh Rh Rh Rh Rh Rh Rh Rh Rh Rh Rh Rh Rh Rh Rh Rh Rh Rh Rh Rh Rh Rh Rh Rh Rh Rh Rh Rh Rh Rh Rh Rh Rh Rh Rh Rh Rh Rh Rh Rh Rh Rh Rh Rh Rh Rh Rh Rh Rh Rh Rh Rh Rh Rh Rh Rh Rh Rh Rh Rh Rh Rh Rh Rh Rh Rh Rh Rh Rh Rh Rh Rh Rh Rh Rh Rh Rh Rh Rh Rh Rh Rh Rh Rh Rh Rh Rh Rh Rh Rh Rh Rh Rh Rh Rh Rh Rh Rh Rh Rh Rh Rh Rh Rh Rh Rh Rh Rh Rh Rh Rh Rh Rh Rh Rh Rh Rh Rh Rh Rh Rh Rh Rh Rh Rh Rh Rh Rh Rh Rh Rh Rh Rh Rh Rh Rh Rh Rh Rh Rh Rh Rh Rh Rh Rh Rh Rh Rh Rh Rh Rh Rh Rh Rh Rh Rh Rh Rh Rh Rh Rh Rh Rh C", "lowest_form_A": [[1.34, 3.24, 0.0], [2.69, 1.21, 1.27], [2.69, 1.21, 26.48], [2.69, 7.7, 0.0], [4.03, 5.67, 1.27], [4.03, 5.67, 26.48], [4.03, 12.15, 0.0], [5.38, 10.12, 1.27], [5.38, 10.12, 26.48], [5.38, 7.7, 0.0], [6.72, 5.67, 1.27], [6.72, 5.67, 26.48], [6.72, 12.15, 0.0], [8.06, 10.12, 1.27], [8.06, 10.12, 26.48], [8.06, 7.7, 0.0], [9.41, 5.67, 1.27], [9.41, 5.67, 26.48], [9.41, 12.15, 0.0], [10.75, 10.12, 1.27], [10.75, 10.12, 26.48], [2.69, 3.65, 2.32], [1.34, 1.63, 3.5], [1.34, 4.06, 4.64], [2.68, 2.03, 5.78], [1.34, 0.01, 6.93], [1.34, 2.44, 8.06], [2.68, 0.42, 9.22], [2.68, 2.84, 10.34], [1.34, 0.82, 11.54], [1.35, 3.26, 12.6], [2.68, 1.21, 13.87], [1.35, 3.26, 15.14], [1.34, 0.83, 16.21], [2.68, 2.84, 17.41], [2.68, 0.41, 18.53], [1.34, 2.44, 19.69], [1.34, 0.01, 20.82], [2.68, 2.03, 21.97], [1.34, 4.06, 23.11], [1.34, 1.63, 24.25], [2.69, 3.65, 25.43], [4.03, 8.11, 2.32], [2.69, 6.09, 3.5], [2.69, 8.51, 4.64], [4.03, 6.49, 5.78], [2.68, 4.46, 6.92], [2.69, 6.9, 8.07], [4.03, 4.87, 9.21], [4.03, 7.3, 10.36], [2.66, 5.28, 11.52], [2.68, 7.72, 12.6], [4.02, 5.69, 13.87], [2.68, 7.72, 15.15], [2.66, 5.28, 16.23], [4.03, 7.3, 17.39], [4.03, 4.87, 18.54], [2.69, 6.9, 19.68], [2.68, 4.46, 20.82], [4.03, 6.49, 21.97], [2.69, 8.51, 23.11], [2.69, 6.09, 24.25], [4.03, 8.11, 25.43], [5.37, 12.56, 2.32], [4.03, 10.54, 3.5], [4.03, 12.97, 4.64], [5.37, 10.94, 5.78], [4.03, 8.92, 6.93], [4.03, 11.35, 8.07], [5.37, 9.33, 9.21], [5.37, 11.74, 10.32], [4.03, 9.73, 11.53], [4.02, 12.14, 12.59], [5.37, 10.08, 13.87], [4.02, 12.14, 15.16], [4.03, 9.73, 16.22], [5.37, 11.74, 17.43], [5.37, 9.32, 18.54], [4.03, 11.35, 19.68], [4.03, 8.92, 20.82], [5.37, 10.94, 21.97], [4.03, 12.97, 23.11], [4.03, 10.54, 24.25], [5.37, 12.56, 25.43], [6.72, 8.11, 2.32], [5.37, 6.09, 3.5], [5.37, 8.51, 4.64], [6.72, 6.49, 5.78], [5.37, 4.46, 6.92], [5.37, 6.9, 8.07], [6.72, 4.87, 9.21], [6.72, 7.3, 10.36], [5.37, 5.3, 11.47], [5.37, 7.73, 12.6], [6.72, 5.69, 13.87], [5.37, 7.73, 15.15], [5.37, 5.3, 16.28], [6.72, 7.3, 17.39], [6.72, 4.87, 18.54], [5.37, 6.9, 19.68], [5.37, 4.46, 20.82], [6.72, 6.49, 21.97], [5.37, 8.51, 23.11], [5.37, 6.09, 24.25], [6.72, 8.11, 25.43], [8.06, 12.56, 2.32], [6.72, 10.54, 3.5], [6.72, 12.97, 4.64], [8.06, 10.94, 5.78], [6.72, 8.92, 6.93], [6.72, 11.35, 8.07], [8.06, 9.33, 9.22], [8.06, 11.76, 10.34], [6.72, 9.73, 11.53], [6.73, 12.14, 12.59], [8.07, 10.13, 13.87], [6.73, 12.14, 15.16], [6.72, 9.73, 16.22], [8.06, 11.76, 17.41], [8.06, 9.33, 18.53], [6.72, 11.35, 19.68], [6.72, 8.92, 20.82], [8.06, 10.94, 21.97], [6.72, 12.97, 23.11], [6.72, 10.54, 24.25], [8.06, 12.56, 25.43], [9.4, 8.11, 2.32], [8.06, 6.09, 3.5], [8.06, 8.51, 4.64], [9.4, 6.49, 5.78], [8.06, 4.46, 6.93], [8.06, 6.9, 8.07], [9.41, 4.87, 9.22], [9.41, 7.3, 10.36], [8.08, 5.28, 11.52], [8.06, 7.72, 12.6], [9.4, 5.69, 13.87], [8.06, 7.72, 15.15], [8.08, 5.29, 16.23], [9.41, 7.3, 17.39], [9.41, 4.87, 18.54], [8.06, 6.9, 19.68], [8.06, 4.46, 20.82], [9.4, 6.49, 21.97], [8.06, 8.51, 23.11], [8.06, 6.09, 24.25], [9.4, 8.11, 25.43], [10.75, 12.56, 2.32], [9.41, 10.54, 3.5], [9.41, 12.97, 4.64], [10.75, 10.94, 5.78], [9.4, 8.92, 6.93], [9.41, 11.35, 8.06], [10.74, 9.33, 9.21], [10.74, 11.76, 10.36], [9.4, 9.74, 11.54], [9.4, 12.18, 12.6], [10.75, 10.14, 13.87], [9.4, 12.18, 15.15], [9.4, 9.74, 16.21], [10.74, 11.76, 17.39], [10.74, 9.33, 18.54], [9.41, 11.35, 19.69], [9.4, 8.92, 20.82], [10.75, 10.94, 21.97], [9.41, 12.97, 23.11], [9.41, 10.54, 24.25], [10.75, 12.56, 25.43], [5.37, 4.14, 13.88]], "top_of_the_easiest_route_A": [[1.34, 3.24, 0.0], [2.69, 1.21, 1.27], [2.69, 1.21, 26.48], [2.69, 7.7, 0.0], [4.03, 5.67, 1.27], [4.03, 5.67, 26.48], [4.03, 12.15, 0.0], [5.38, 10.12, 1.27], [5.38, 10.12, 26.48], [5.38, 7.7, 0.0], [6.72, 5.67, 1.27], [6.72, 5.67, 26.48], [6.72, 12.15, 0.0], [8.06, 10.12, 1.27], [8.06, 10.12, 26.48], [8.06, 7.7, 0.0], [9.41, 5.67, 1.27], [9.41, 5.67, 26.48], [9.41, 12.15, 0.0], [10.75, 10.12, 1.27], [10.75, 10.12, 26.48], [2.69, 3.65, 2.32], [1.34, 1.63, 3.5], [1.34, 4.06, 4.64], [2.68, 2.03, 5.78], [1.34, 0.01, 6.92], [1.34, 2.44, 8.06], [2.68, 0.41, 9.2], [2.68, 2.83, 10.31], [1.32, 0.8, 11.47], [1.35, 3.24, 12.6], [2.38, 0.87, 13.87], [1.35, 3.24, 15.15], [1.32, 0.8, 16.28], [2.68, 2.83, 17.44], [2.68, 0.41, 18.55], [1.34, 2.44, 19.69], [1.34, 0.01, 20.84], [2.68, 2.03, 21.97], [1.34, 4.06, 23.11], [1.34, 1.63, 24.25], [2.69, 3.65, 25.43], [4.03, 8.11, 2.32], [2.69, 6.09, 3.5], [2.69, 8.51, 4.63], [4.03, 6.49, 5.78], [2.69, 4.46, 6.92], [2.69, 6.89, 8.06], [4.04, 4.87, 9.21], [4.03, 7.3, 10.34], [2.67, 5.28, 11.5], [2.69, 7.63, 12.57], [4.02, 5.72, 13.87], [2.69, 7.63, 15.18], [2.67, 5.28, 16.25], [4.03, 7.3, 17.41], [4.04, 4.87, 18.54], [2.69, 6.9, 19.68], [2.69, 4.46, 20.83], [4.03, 6.49, 21.97], [2.69, 8.51, 23.12], [2.69, 6.09, 24.25], [4.03, 8.11, 25.43], [5.37, 12.56, 2.32], [4.03, 10.54, 3.5], [4.03, 12.97, 4.64], [5.37, 10.94, 5.78], [4.03, 8.92, 6.92], [4.03, 11.35, 8.06], [5.38, 9.33, 9.21], [5.4, 11.75, 10.31], [4.01, 9.72, 11.5], [4.08, 12.26, 12.46], [5.3, 10.15, 13.87], [4.08, 12.26, 15.29], [4.01, 9.73, 16.24], [5.4, 11.76, 17.44], [5.38, 9.33, 18.54], [4.03, 11.35, 19.69], [4.03, 8.92, 20.83], [5.37, 10.94, 21.97], [4.03, 12.97, 23.11], [4.03, 10.54, 24.25], [5.37, 12.56, 25.43], [6.72, 8.11, 2.32], [5.37, 6.09, 3.5], [5.38, 8.51, 4.63], [6.72, 6.49, 5.78], [5.37, 4.47, 6.92], [5.38, 6.9, 8.06], [6.72, 4.88, 9.21], [6.73, 7.32, 10.35], [5.42, 5.35, 11.52], [5.37, 7.74, 12.6], [6.68, 5.7, 13.87], [5.37, 7.74, 15.15], [5.42, 5.35, 16.23], [6.73, 7.32, 17.4], [6.72, 4.88, 18.54], [5.38, 6.9, 19.68], [5.37, 4.47, 20.83], [6.72, 6.49, 21.97], [5.38, 8.51, 23.12], [5.37, 6.09, 24.25], [6.72, 8.11, 25.43], [8.06, 12.56, 2.32], [6.72, 10.54, 3.5], [6.72, 12.97, 4.63], [8.06, 10.94, 5.77], [6.72, 8.92, 6.92], [6.73, 11.36, 8.05], [8.06, 9.33, 9.22], [8.07, 11.75, 10.35], [6.71, 9.75, 11.55], [6.73, 12.19, 12.6], [8.03, 10.15, 13.87], [6.73, 12.19, 15.15], [6.71, 9.75, 16.2], [8.07, 11.75, 17.4], [8.06, 9.33, 18.53], [6.73, 11.36, 19.7], [6.72, 8.92, 20.82], [8.06, 10.94, 21.98], [6.72, 12.97, 23.12], [6.72, 10.54, 24.25], [8.06, 12.56, 25.43], [9.4, 8.11, 2.32], [8.06, 6.09, 3.5], [8.06, 8.51, 4.63], [9.4, 6.49, 5.78], [8.06, 4.47, 6.91], [8.06, 6.9, 8.06], [9.4, 4.87, 9.19], [9.4, 7.3, 10.35], [8.06, 5.28, 11.52], [8.06, 7.72, 12.6], [9.28, 5.68, 13.87], [8.06, 7.72, 15.15], [8.06, 5.28, 16.23], [9.41, 7.3, 17.4], [9.4, 4.87, 18.56], [8.06, 6.9, 19.68], [8.06, 4.47, 20.84], [9.4, 6.49, 21.98], [8.06, 8.51, 23.12], [8.06, 6.09, 24.25], [9.4, 8.11, 25.43], [10.75, 12.56, 2.32], [9.41, 10.54, 3.5], [9.4, 12.97, 4.63], [10.75, 10.94, 5.78], [9.4, 8.92, 6.92], [9.4, 11.36, 8.06], [10.74, 9.33, 9.2], [10.74, 11.74, 10.34], [9.4, 9.73, 11.54], [9.4, 12.17, 12.6], [10.72, 10.13, 13.87], [9.4, 12.17, 15.15], [9.4, 9.73, 16.21], [10.74, 11.74, 17.41], [10.74, 9.33, 18.55], [9.41, 11.36, 19.69], [9.4, 8.92, 20.83], [10.75, 10.94, 21.97], [9.4, 12.97, 23.12], [9.4, 10.54, 24.25], [10.75, 12.56, 25.43], [3.3, 2.44, 13.88]]}, "run_times": ["search for forms and paths on the learned potential PET-MAD, 12 runs (108 to 169 atoms): 2 to 357 s each on 8 vCPUs (AMD EPYC).", "search for forms and paths on the learned potential PET-MAD (169 atoms): 1,423 s on 16 vCPUs (AMD EPYC).", "r²SCAN relaxations of forms, paths and saddles in the DFT code, 12 runs (168 to 169 atoms): 182 to 1,534 s each on 16 vCPUs (AMD EPYC, Intel Xeon).", "r²SCAN single point, with a search for lower electronic states, in the DFT code, 6 runs (108 to 168 atoms): 342 to 2,872 s each on 16 vCPUs (AMD EPYC, Intel Xeon, Intel Xeon Platinum 8375C).", "PBEsol stresses of the perfect crystal, for its lattice, in the DFT code (1 atoms): 6 s on 16 vCPUs (AMD EPYC).", "PBEsol single point, with a search for lower electronic states, in the DFT code, 5 runs (168 to 169 atoms): 34 to 53 s each on one H100.", "RPBE stresses of the perfect crystal, for its lattice, in the DFT code (1 atoms): 5 s on 16 vCPUs (AMD EPYC).", "RPBE single point, with a search for lower electronic states, in the DFT code, 5 runs (168 to 169 atoms): 39 to 44 s each on one H100.", "r²SCAN single point, with a search for lower electronic states, in the DFT code, 7 runs (169 atoms): 69 to 92 s each on one H100.", "r²SCAN single point, with a search for lower electronic states, in the DFT code, 2 runs (108 to 168 atoms): 39 to 84 s each on one H200.", "PBEsol single point, with a search for lower electronic states, in the DFT code, 4 runs (108 to 168 atoms): 207 to 976 s each on 16 vCPUs (AMD EPYC, AMD EPYC 9755, Intel Xeon, Intel Xeon 6975P-C).", "RPBE single point, with a search for lower electronic states, in the DFT code, 4 runs (108 to 168 atoms): 138 to 1,223 s each on 16 vCPUs (AMD EPYC, AMD EPYC 9R45).", "r²SCAN relaxations of forms, paths and saddles in the DFT code, 4 runs (108 to 109 atoms): 269 to 455 s each on 8 vCPUs (AMD EPYC, Intel Xeon).", "PBEsol single point, with a search for lower electronic states, in the DFT code (108 atoms): 25 s on one H200.", "RPBE single point, with a search for lower electronic states, in the DFT code (108 atoms): 25 s on one H200."]}